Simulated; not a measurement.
{"series": "On α-AlF₃(01-12) with one added AlF₃ unit, one Al atom takes one PEt₃ after another", "what_changes": "their number", "about": "These values are gathered from the members' own records, and the series may have further members that aren't given here. A pair of members is compared in the methods that have both. The methods disagree on it if two put it in opposite orders, each by more than any stated margin, and it's otherwise too close to tell if one is within that margin. Signs are counted likewise. A percentage is null where the mean size is within the margin. Agreement between methods doesn't show that they're right.", "quantities": [{"quantity": "the energy to take up the last ligand, in eV", "methods_and_checks": ["A model of a step in thermal atomic layer etching. Materials and reagents are varied systematically, so this pair needn't be a known or workable etch. Each value is the energy of its equation's right side less the left, so a large positive one is a very unfavourable step. What isn't in square brackets is a gas. Each gas is the one written molecule, though some would condense or form dimers, as those of Al and Ga do strongly. Plane-wave PAW DFT, with no zero-point terms. Learned potentials proposed the structures, r²SCAN+rVV10 converged them, and any other method is a single point on those. RPBE has no dispersion term, so can put a state that dispersion binds, as it does a large adsorbed molecule, far too high. This sort of step hasn't been checked against measurements on surfaces. With two or more ligands on the atom, one search alone can miss a far lower form. "], "members": [{"member": "1", "note": "[surface] + PEt₃ → [Al with 1 PEt₃]. PEt₃ is triethylphosphine. By a learned potential, the surface with 1 PEt₃ on its Al atom is metastable by about 0.5 eV.", "r²SCAN+rVV10": -1.38, "HSE06-D3(BJ)": -1.44, "rev-vdW-DF2": -1.35, "RPBE": -0.71, "ωB97M-V": -1.3}, {"member": "2", "note": "[Al with 1 PEt₃] + PEt₃ → [Al with 2 PEt₃]. PEt₃ is triethylphosphine. By a learned potential, the surface with 2 PEt₃ on its Al atom is metastable by about 0.5 eV.", "r²SCAN+rVV10": -1.45, "HSE06-D3(BJ)": -1.46, "rev-vdW-DF2": -1.26, "RPBE": -0.13, "ωB97M-V": -1.39}], "agreement": {"margin": 0.03, "all methods but RPBE": {"on_each_member's_sign": {"agree": 2, "disagree": 0}, "on_each_pair's_order": {"agree": 0, "disagree": 1}}, "all methods": {"on_each_member's_sign": {"agree": 2, "disagree": 0}, "on_each_pair's_order": {"agree": 0, "disagree": 1}}, "HSE06-D3(BJ) against r²SCAN+rVV10": {"on_each_member's_sign": {"agree": 2, "disagree": 0}, "on_each_pair's_order": {"agree": 0, "disagree": 0, "too_close_to_tell": 1}, "mean_difference": -0.035, "mean_absolute_difference_as_percent_of_the_mean_size": 2.5, "mean_absolute_difference_in_changes_between_members_as_percent_of_their_mean_size": 71.4}, "rev-vdW-DF2 against r²SCAN+rVV10": {"on_each_member's_sign": {"agree": 2, "disagree": 0}, "on_each_pair's_order": {"agree": 0, "disagree": 1}, "mean_difference": 0.11, "mean_absolute_difference_as_percent_of_the_mean_size": 7.8, "mean_absolute_difference_in_changes_between_members_as_percent_of_their_mean_size": 228.6}, "ωB97M-V against r²SCAN+rVV10": {"on_each_member's_sign": {"agree": 2, "disagree": 0}, "on_each_pair's_order": {"agree": 1, "disagree": 0}, "mean_difference": 0.07, "mean_absolute_difference_as_percent_of_the_mean_size": 4.9, "mean_absolute_difference_in_changes_between_members_as_percent_of_their_mean_size": 28.6}, "RPBE against r²SCAN+rVV10": {"on_each_member's_sign": {"agree": 2, "disagree": 0}, "on_each_pair's_order": {"agree": 0, "disagree": 1}, "mean_difference": 0.995, "mean_absolute_difference_as_percent_of_the_mean_size": 70.3, "mean_absolute_difference_in_changes_between_members_as_percent_of_their_mean_size": 928.6}}}, {"quantity": "the energy for the atom to leave with its ligands, in eV", "methods_and_checks": ["A model of a step in thermal atomic layer etching. Materials and reagents are varied systematically, so this pair needn't be a known or workable etch. Each value is the energy of its equation's right side less the left, so a large positive one is a very unfavourable step. What isn't in square brackets is a gas. Each gas is the one written molecule, though some would condense or form dimers, as those of Al and Ga do strongly. Plane-wave PAW DFT, with no zero-point terms. Learned potentials proposed the structures, r²SCAN+rVV10 converged them, and any other method is a single point on those. RPBE has no dispersion term, so can put a state that dispersion binds, as it does a large adsorbed molecule, far too high. This sort of step hasn't been checked against measurements on surfaces. With two or more ligands on the atom, one search alone can miss a far lower form. "], "members": [{"member": "1", "note": "[Al with 1 PEt₃] → [vacancy] + AlF₃(PEt₃). By a learned potential, the surface with 1 PEt₃ on its Al atom is metastable by about 0.5 eV.", "r²SCAN+rVV10": 3.1, "HSE06-D3(BJ)": 2.85, "rev-vdW-DF2": 2.6, "RPBE": 1.17, "ωB97M-V": 2.97}, {"member": "2", "note": "[Al with 2 PEt₃] → [vacancy] + AlF₃(PEt₃)₂. By a learned potential, the surface with 2 PEt₃ on its Al atom is metastable by about 0.5 eV.", "r²SCAN+rVV10": 3.87, "HSE06-D3(BJ)": 3.66, "rev-vdW-DF2": 3.29, "RPBE": 1.11, "ωB97M-V": 3.74}], "agreement": {"margin": 0.03, "all methods but RPBE": {"on_each_member's_sign": {"agree": 2, "disagree": 0}, "on_each_pair's_order": {"agree": 1, "disagree": 0}}, "all methods": {"on_each_member's_sign": {"agree": 2, "disagree": 0}, "on_each_pair's_order": {"agree": 0, "disagree": 1}}, "HSE06-D3(BJ) against r²SCAN+rVV10": {"on_each_member's_sign": {"agree": 2, "disagree": 0}, "on_each_pair's_order": {"agree": 1, "disagree": 0}, "mean_difference": -0.23, "mean_absolute_difference_as_percent_of_the_mean_size": 6.6, "mean_absolute_difference_in_changes_between_members_as_percent_of_their_mean_size": 5.2}, "rev-vdW-DF2 against r²SCAN+rVV10": {"on_each_member's_sign": {"agree": 2, "disagree": 0}, "on_each_pair's_order": {"agree": 1, "disagree": 0}, "mean_difference": -0.54, "mean_absolute_difference_as_percent_of_the_mean_size": 15.5, "mean_absolute_difference_in_changes_between_members_as_percent_of_their_mean_size": 10.4}, "ωB97M-V against r²SCAN+rVV10": {"on_each_member's_sign": {"agree": 2, "disagree": 0}, "on_each_pair's_order": {"agree": 1, "disagree": 0}, "mean_difference": -0.13, "mean_absolute_difference_as_percent_of_the_mean_size": 3.7, "mean_absolute_difference_in_changes_between_members_as_percent_of_their_mean_size": 0.0}, "RPBE against r²SCAN+rVV10": {"on_each_member's_sign": {"agree": 2, "disagree": 0}, "on_each_pair's_order": {"agree": 0, "disagree": 1}, "mean_difference": -2.34, "mean_absolute_difference_as_percent_of_the_mean_size": 67.3, "mean_absolute_difference_in_changes_between_members_as_percent_of_their_mean_size": 107.8}}}, {"quantity": "the energy of the whole removal from this site, in eV", "methods_and_checks": ["A model of a step in thermal atomic layer etching. Materials and reagents are varied systematically, so this pair needn't be a known or workable etch. Each value is the energy of its equation's right side less the left, so a large positive one is a very unfavourable step. What isn't in square brackets is a gas. Each gas is the one written molecule, though some would condense or form dimers, as those of Al and Ga do strongly. Plane-wave PAW DFT, with no zero-point terms. Learned potentials proposed the structures, r²SCAN+rVV10 converged them, and any other method is a single point on those. RPBE has no dispersion term, so can put a state that dispersion binds, as it does a large adsorbed molecule, far too high. This sort of step hasn't been checked against measurements on surfaces. With two or more ligands on the atom, one search alone can miss a far lower form. "], "members": [{"member": "1", "note": "[surface] + PEt₃ → [vacancy] + AlF₃(PEt₃).", "r²SCAN+rVV10": 1.72, "HSE06-D3(BJ)": 1.41, "rev-vdW-DF2": 1.25, "RPBE": 0.46, "ωB97M-V": 1.67}, {"member": "2", "note": "[surface] + 2 PEt₃ → [vacancy] + AlF₃(PEt₃)₂.", "r²SCAN+rVV10": 1.04, "HSE06-D3(BJ)": 0.77, "rev-vdW-DF2": 0.67, "RPBE": 0.27, "ωB97M-V": 1.04}], "agreement": {"margin": 0.03, "all methods but RPBE": {"on_each_member's_sign": {"agree": 2, "disagree": 0}, "on_each_pair's_order": {"agree": 1, "disagree": 0}}, "all methods": {"on_each_member's_sign": {"agree": 2, "disagree": 0}, "on_each_pair's_order": {"agree": 1, "disagree": 0}}, "HSE06-D3(BJ) against r²SCAN+rVV10": {"on_each_member's_sign": {"agree": 2, "disagree": 0}, "on_each_pair's_order": {"agree": 1, "disagree": 0}, "mean_difference": -0.29, "mean_absolute_difference_as_percent_of_the_mean_size": 21.0, "mean_absolute_difference_in_changes_between_members_as_percent_of_their_mean_size": 5.9}, "rev-vdW-DF2 against r²SCAN+rVV10": {"on_each_member's_sign": {"agree": 2, "disagree": 0}, "on_each_pair's_order": {"agree": 1, "disagree": 0}, "mean_difference": -0.42, "mean_absolute_difference_as_percent_of_the_mean_size": 30.4, "mean_absolute_difference_in_changes_between_members_as_percent_of_their_mean_size": 14.7}, "ωB97M-V against r²SCAN+rVV10": {"on_each_member's_sign": {"agree": 2, "disagree": 0}, "on_each_pair's_order": {"agree": 1, "disagree": 0}, "mean_difference": -0.025, "mean_absolute_difference_as_percent_of_the_mean_size": 1.8, "mean_absolute_difference_in_changes_between_members_as_percent_of_their_mean_size": 7.4}, "RPBE against r²SCAN+rVV10": {"on_each_member's_sign": {"agree": 2, "disagree": 0}, "on_each_pair's_order": {"agree": 1, "disagree": 0}, "mean_difference": -1.02, "mean_absolute_difference_as_percent_of_the_mean_size": 73.6, "mean_absolute_difference_in_changes_between_members_as_percent_of_their_mean_size": 72.1}}}, {"quantity": "the energy of the whole removal from the bulk crystal, in eV", "methods_and_checks": ["A model of a step in thermal atomic layer etching. Materials and reagents are varied systematically, so this pair needn't be a known or workable etch. Each value is the energy of its equation's right side less the left, so a large positive one is a very unfavourable step. What isn't in square brackets is a gas. Each gas is the one written molecule, though some would condense or form dimers, as those of Al and Ga do strongly. Plane-wave PAW DFT, with no zero-point terms. Learned potentials proposed the structures, r²SCAN+rVV10 converged them, and any other method is a single point on those. RPBE has no dispersion term, so can put a state that dispersion binds, as it does a large adsorbed molecule, far too high. This sort of step hasn't been checked against measurements on surfaces. With two or more ligands on the atom, one search alone can miss a far lower form. "], "members": [{"member": "1", "note": "[Al's share of the crystal] + PEt₃ → AlF₃(PEt₃).", "r²SCAN+rVV10": 1.64, "HSE06-D3(BJ)": 1.36, "rev-vdW-DF2": 1.23, "RPBE": 0.46, "ωB97M-V": 1.61}, {"member": "2", "note": "[Al's share of the crystal] + 2 PEt₃ → AlF₃(PEt₃)₂.", "r²SCAN+rVV10": 0.96, "HSE06-D3(BJ)": 0.71, "rev-vdW-DF2": 0.65, "RPBE": 0.27, "ωB97M-V": 0.98}], "agreement": {"margin": 0.03, "all methods but RPBE": {"on_each_member's_sign": {"agree": 2, "disagree": 0}, "on_each_pair's_order": {"agree": 1, "disagree": 0}}, "all methods": {"on_each_member's_sign": {"agree": 2, "disagree": 0}, "on_each_pair's_order": {"agree": 1, "disagree": 0}}, "HSE06-D3(BJ) against r²SCAN+rVV10": {"on_each_member's_sign": {"agree": 2, "disagree": 0}, "on_each_pair's_order": {"agree": 1, "disagree": 0}, "mean_difference": -0.265, "mean_absolute_difference_as_percent_of_the_mean_size": 20.4, "mean_absolute_difference_in_changes_between_members_as_percent_of_their_mean_size": 4.4}, "rev-vdW-DF2 against r²SCAN+rVV10": {"on_each_member's_sign": {"agree": 2, "disagree": 0}, "on_each_pair's_order": {"agree": 1, "disagree": 0}, "mean_difference": -0.36, "mean_absolute_difference_as_percent_of_the_mean_size": 27.7, "mean_absolute_difference_in_changes_between_members_as_percent_of_their_mean_size": 14.7}, "ωB97M-V against r²SCAN+rVV10": {"on_each_member's_sign": {"agree": 2, "disagree": 0}, "on_each_pair's_order": {"agree": 1, "disagree": 0}, "mean_difference": -0.005, "mean_absolute_difference_as_percent_of_the_mean_size": 1.9, "mean_absolute_difference_in_changes_between_members_as_percent_of_their_mean_size": 7.4}, "RPBE against r²SCAN+rVV10": {"on_each_member's_sign": {"agree": 2, "disagree": 0}, "on_each_pair's_order": {"agree": 1, "disagree": 0}, "mean_difference": -0.935, "mean_absolute_difference_as_percent_of_the_mean_size": 71.9, "mean_absolute_difference_in_changes_between_members_as_percent_of_their_mean_size": 72.1}}}]}